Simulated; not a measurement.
{"formula": "Ag3SbF12", "space_group": "P-1", "property": "phonon spectrum", "method": {"name": "harmonic phonons by finite displacements in r²SCAN", "program": "The DFT code for the forces and phonopy 4.13 for the interpolation, with our own scripts for the force constants and sums", "known_error": "In our tests of r²SCAN on magnetic insulators, mostly with a U, the highest optical frequency at Γ, without any longitudinal shift, was typically 1% from the measured one and at worst 35% (17 crystals), and the entropy, which lacks the spins' part, up to 22% too low (4)."}, "notes": ["The force constants are from frozen waves at 8 distinct wavevectors, on a superlattice that is at least 10 Å across. The softest waves were calculated again with more k-points.", "The sums over the modes are given whether or not the crystal survives to each temperature, and leave out anharmonicity, thermal expansion and the spins' part.", "The forces are those of its calculated ferrimagnetic order at 0 K.", "An instability between the calculated wavevectors could be missed, as could a weak one to a uniform strain.", "The Debye temperature is that of a Debye spectrum with the same mean frequency, and can lie far from the usual one, which rests on the sound waves.", "Wavevectors q are in the reciprocal axes of the conventional cell.", "The values leave out spin–orbit coupling.", "The remaining notes are on the crystal's structure and ground state.", "r²SCAN can choose the wrong magnetic order, or give one to a crystal that really has none."], "caution": "Some of these results are doubtful; see the notes after them.", "values": {"has_imaginary_modes": false, "highest_frequency_cm-1": 676, "optical_frequencies_at_gamma_cm-1": [44, 47, 58, 64, 76, 81, 96, 98, 105, 113, 115, 135, 141, 143, 157, 160, 169, 175, 185, 186, 201, 209, 222, 240, 240, 263, 267, 270, 275, 278, 285, 305, 325, 356, 392, 448, 507, 515, 532, 569, 575, 605, 620, 631, 672], "frequencies_at_zone_boundary_cm-1": {"q = (0, 0, 1/2)": [23, 23, 25, 27, 58, 67, 75, 78, 87, 88, 100, 107, 116, 128, 130, 137, 138, 152, 163, 171, 179, 189, 190, 215, 218, 225, 232, 240, 250, 264, 266, 276, 278, 285, 307, 321, 381, 447, 464, 469, 515, 532, 567, 576, 606, 621, 631, 676], "q = (1/2, 0, 0)": [29, 36, 48, 58, 59, 61, 73, 74, 79, 84, 88, 106, 107, 118, 123, 137, 151, 164, 174, 177, 180, 186, 189, 192, 207, 209, 228, 259, 261, 271, 274, 279, 291, 294, 297, 298, 355, 453, 482, 485, 507, 538, 565, 572, 590, 628, 631, 673], "q = (1/2, 1/2, 1/2)": [30, 39, 48, 56, 59, 64, 72, 77, 83, 91, 96, 106, 113, 122, 124, 132, 135, 142, 169, 181, 182, 183, 194, 212, 217, 227, 235, 236, 250, 259, 274, 277, 289, 294, 305, 328, 413, 454, 463, 470, 532, 544, 563, 582, 609, 626, 629, 673], "q = (0, 1/2, 0)": [32, 32, 44, 53, 56, 60, 66, 73, 83, 94, 97, 99, 110, 116, 134, 135, 162, 164, 172, 174, 174, 183, 189, 201, 206, 215, 236, 254, 263, 266, 271, 277, 284, 291, 292, 304, 356, 453, 478, 490, 507, 545, 564, 567, 591, 628, 631, 671], "q = (1/2, 1/2, 0)": [32, 36, 38, 48, 54, 60, 65, 70, 88, 95, 98, 107, 114, 119, 123, 135, 138, 147, 151, 177, 182, 185, 192, 196, 209, 222, 236, 249, 258, 264, 280, 284, 288, 290, 307, 329, 358, 420, 458, 507, 533, 545, 564, 581, 610, 626, 629, 672], "q = (0, 1/2, 1/2)": [43, 48, 52, 57, 58, 66, 69, 71, 90, 91, 95, 99, 102, 108, 133, 156, 161, 163, 168, 175, 182, 186, 193, 210, 214, 218, 234, 240, 255, 269, 271, 273, 282, 283, 297, 298, 453, 456, 463, 479, 491, 544, 564, 565, 591, 626, 631, 674], "q = (1/2, 0, 1/2)": [48, 49, 56, 61, 66, 70, 70, 77, 78, 80, 89, 100, 107, 118, 125, 140, 155, 165, 173, 175, 182, 185, 192, 200, 206, 228, 235, 238, 261, 263, 270, 279, 288, 292, 296, 297, 453, 453, 463, 482, 488, 538, 563, 573, 590, 627, 631, 674]}, "dispersion_cm-1": {"(ζ, 0, 0)": {"ζ = 0": [0, 0, 0, 44, 47, 58, 64, 76, 81, 96, 98, 105, 113, 115, 135, 141, 143, 157, 160, 169, 175, 185, 185, 201, 209, 222, 240, 240, 263, 267, 270, 275, 277, 285, 305, 325, 356, 392, 448, 507, 515, 532, 569, 575, 605, 620, 631, 672], "ζ = 1/4*": [15, 30, 42, 49, 51, 55, 65, 71, 82, 95, 98, 103, 109, 117, 126, 137, 149, 164, 168, 172, 178, 184, 188, 203, 203, 212, 231, 253, 262, 264, 271, 282, 284, 290, 298, 314, 357, 416, 463, 507, 518, 526, 570, 571, 599, 623, 632, 672], "ζ = 1/2": [29, 36, 48, 58, 59, 61, 73, 74, 79, 84, 88, 106, 107, 118, 123, 137, 151, 164, 174, 177, 180, 186, 189, 192, 207, 209, 228, 259, 261, 271, 274, 279, 291, 294, 297, 298, 355, 453, 482, 485, 507, 538, 565, 572, 590, 628, 631, 673]}, "(0, ζ, 0)": {"ζ = 0": [0, 0, 0, 44, 47, 58, 64, 76, 81, 96, 98, 105, 113, 115, 135, 141, 143, 157, 160, 169, 175, 185, 185, 201, 209, 222, 240, 240, 263, 267, 270, 275, 277, 285, 305, 325, 356, 392, 448, 507, 515, 532, 569, 575, 605, 620, 631, 672], "ζ = 1/4*": [15, 28, 41, 45, 49, 57, 64, 78, 80, 94, 95, 101, 114, 121, 130, 135, 154, 160, 170, 173, 176, 178, 188, 202, 209, 219, 236, 246, 259, 268, 273, 277, 280, 286, 298, 314, 358, 417, 462, 507, 520, 528, 567, 570, 602, 622, 631, 671], "ζ = 1/2": [32, 32, 44, 53, 56, 60, 66, 73, 83, 94, 97, 99, 110, 116, 134, 135, 162, 164, 172, 174, 174, 183, 189, 201, 206, 215, 236, 254, 263, 266, 271, 277, 284, 291, 292, 304, 356, 453, 478, 490, 507, 545, 564, 567, 591, 628, 631, 671]}, "(0, 0, ζ)": {"ζ = 0": [0, 0, 0, 44, 47, 58, 64, 76, 81, 96, 98, 105, 113, 115, 135, 141, 143, 157, 160, 169, 175, 185, 185, 201, 209, 222, 240, 240, 263, 267, 270, 275, 277, 285, 305, 325, 356, 392, 448, 507, 515, 532, 569, 575, 605, 620, 631, 672], "ζ = 1/4*": [11, 13, 33, 38, 40, 67, 72, 78, 83, 91, 95, 106, 114, 122, 132, 138, 143, 157, 160, 170, 176, 186, 198, 202, 212, 221, 238, 240, 257, 265, 267, 276, 277, 285, 305, 322, 379, 410, 448, 499, 515, 532, 568, 576, 605, 621, 631, 674], "ζ = 1/2": [23, 23, 25, 27, 58, 67, 75, 78, 87, 88, 100, 107, 116, 128, 130, 137, 138, 152, 163, 171, 179, 189, 190, 215, 218, 225, 232, 240, 250, 264, 266, 276, 278, 285, 307, 321, 381, 447, 464, 469, 515, 532, 567, 576, 606, 621, 631, 676]}}, "density_of_states": {"bin_width_cm-1": 40, "percent_of_modes": [4, 13, 11, 9, 12, 8, 10, 8, 1, 1, 2, 3, 3, 3, 5, 6, 2]}, "mean_frequency_cm-1": 258, "mean_frequency_by_element_cm-1": {"Ag": 162, "Sb": 240, "F": 283}, "debye_temperature_of_the_mean_frequency_K": 494, "widest_gap_cm-1": 38, "branch_groups": [{"branches": 36, "range_cm-1": [0, 329], "kinetic_energy_percent": {"F": 71, "Ag": 23}}, {"branches": 6, "range_cm-1": [355, 547], "kinetic_energy_percent": {"F": 91}}, {"branches": 2, "range_cm-1": [559, 582], "kinetic_energy_percent": {"F": 87, "Ag": 13}}, {"branches": 1, "range_cm-1": [590, 610], "kinetic_energy_percent": {"F": 80, "Sb": 20}}, {"branches": 2, "range_cm-1": [618, 633], "kinetic_energy_percent": {"F": 89, "Sb": 11}}, {"branches": 1, "range_cm-1": [671, 676], "kinetic_energy_percent": {"F": 78, "Sb": 22}}], "zero_point_energy_meV_per_atom": 47.9, "vibrational_free_energy_meV_per_atom": {"50 K": 47, "100 K": 43, "200 K": 27, "298 K": 1, "600 K": -118, "1000 K": -332}, "vibrational_entropy_J_per_K_mol_atoms": {"50 K": 4.2, "100 K": 10.6, "200 K": 21.2, "298 K": 29.1, "600 K": 45.0, "1000 K": 57.4}, "isochoric_heat_capacity_J_per_K_mol_atoms": {"50 K": 6.3, "100 K": 12.2, "200 K": 18.4, "298 K": 21.2, "600 K": 23.8, "1000 K": 24.5}, "isochoric_specific_heat_at_298_K_J_per_g_K": 0.504, "mean_on_site_force_constant_N_per_m": {"Ag": 277, "Sb": 781, "F": 128}, "rms_displacement_along_one_axis_at_298_K_Å": null, "rms_displacement_along_one_axis_at_0_K_Å": null, "rms_displacement_by_axis_at_298_K_Å": null}, "structure": {"cell": {"a": 5.321, "b": 5.751, "c": 7.857, "alpha": 80.23, "beta": 84.71, "gamma": 87.17}, "sites": [["Ag", "1a", 0, 0, 0], ["Ag", "1b", 0, 0, 0.5], ["Ag", "1e", 0.5, 0.5, 0], ["Sb", "1h", 0.5, 0.5, 0.5], ["F", "2i", 0.1045, 0.0048, 0.7432], ["F", "2i", 0.186, 0.6654, 0.0718], ["F", "2i", 0.2332, 0.3583, 0.414], ["F", "2i", 0.336, 0.2019, 0.0571], ["F", "2i", 0.2991, 0.5129, 0.708], ["F", "2i", 0.3686, 0.8062, 0.4087]], "relaxed_in": "r²SCAN", "starting_structure": "a guess, made by putting other elements into another crystal's structure, and relaxing or resizing it with learned potentials"}, "ground_state": {"method": "r²SCAN", "program": "dft", "energy_above_hull_meV_per_atom": 2, "magnetic_order": "ferrimagnetic"}, "notes_on_the_results": {"notes": ["With so small a gap the electrons are smeared by 0.15 eV, as a metal's are, which can put some of them across it.", "The band gap in r²SCAN is too small for Born charges, so the LO–TO splitting is left out near Γ, and the top of each band of modes may be too low. So may the highest frequency, and any gap between the bands may be too wide or not be real.", "No mode is imaginary at the wavevectors that were calculated. Between them the interpolation dips to 18i cm⁻¹ in a few modes, which is probably its own error. Calculated directly at q = (1/5, 1/5, 2/5), where it gave 16i, the lowest mode is 25 cm⁻¹.", "The zone's boundary is listed only where a wave doubles the cell. The softest mode there has 67% of its kinetic energy on Ag and 33% on F, and moves the atoms mostly along a.", "The displacements are unsettled and may be far off, and the sums at 50 to 200 K are less sure than the rest, since they rest on the longest waves, which the interpolation makes too soft.", "The dispersion's lines are in the reciprocal axes of the conventional cell, and run from Γ up to the wave that doubles the primitive cell. A point with * is interpolated, which is least sure for the lowest branches, and can make a real mode imaginary. Here the interpolation may well make the lowest modes too soft. Without the LO–TO splitting, its longitudinal modes may be too low at ζ = 0, and any interpolated point is less sure.", "The remaining notes are on the crystal's structure and ground state.", "Its opposed Ag moments are equal, as in an antiferromagnet, and it counts as ferrimagnetic only because no symmetry relates their sites.", "Without a U, the gap in r²SCAN of a compound with moments on an open d shell can be several times too narrow."]}, "run_times": {"this_property": ["r²SCAN single point, 411 runs (spin-polarised): from 25 s (16 atoms, 192 k-points) to 6.2 min (32 atoms, 240 k-points) on 16 vCPUs, summing to 15 h.", "phonopy, phonon spectrum and thermal properties from given force constants (16 atoms): 2 s on 4 vCPUs (AMD EPYC).", "phonopy, phonon density of states from given force constants (16 atoms): 2 s on 4 vCPUs (AMD EPYC).", "phonopy, phonon dispersion from given force constants (16 atoms): 2 s on 4 vCPUs (AMD EPYC).", "Together these used 241 vCPU-hours."]}}